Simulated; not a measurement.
{"property": "nucleation of a metal on a surface: a small cluster, flat against heaped", "metal": "Mn", "atoms": 5, "substrate": "θ-TaN(0001), with a full layer of NH in the places of the next N", "series": ["Mn clusters on θ-TaN(0001), with a full layer of NH in the places of the next N, by the number of atoms", "Clusters of 5 atoms on θ-TaN(0001), with a full layer of NH in the places of the next N, by the metal", "Clusters of 5 Mn atoms, by the substrate"], "slab": "The slab was cut from the bulk crystal, with 7 atomic layers, and Ta outermost on both sides before its top was covered. The lowest 3 are held at the bulk's places. Its cell has 108 atoms. θ-TaN has the structure of WC, and isn't the usual hexagonal phase, ε. Barrier films are mostly cubic or amorphous. The full, ordered layer is an idealised ending.", "method": "Plane-wave PAW DFT, with a dipole correction, a 3×3 k-mesh and 0.15 eV of Gaussian smearing, from which the energies are extrapolated to none. PBEsol (cutoff 510 eV) chose the structures. r²SCAN+rVV10 (510 eV) and RPBE (510 eV) relaxed those again wherever they give a value, with no wider search. All are on r²SCAN+rVV10's lattice. In the DFT code each final energy had a search for lower electronic states with collinear spins, which doesn't try every magnetic order. There is no spin–orbit, zero-point or thermal term, and no vibrations were calculated. The free atom is in each method's lowest state, which needn't be the real atom's.", "search": "The learned potentials PET-MAD-S v1.6.0 and PET-OMat-S v1.0.0 (with D3) and a third one relaxed 566 random, grown and altered starts, some of them as deep as the lone adatom, and any that split or came within 4.3 Å of its periodic image was dropped. PBEsol at 450 eV on a 2×2 k-mesh shifted off Γ began to relax 26 of their low structures, and went on with 12, of which 6 had the full settings. A potential also chose some of the relaxations' steps, but every structure here ends on DFT's own forces (at most 0.06 eV/Å, or 0.08 in the other relaxed methods). r²SCAN+rVV10's values for the flat cluster of 4 are from another structure, which another search had chosen, and which is 0.60 eV lower in that method. RPBE's values for the flat cluster of 5 are from another structure, which another search had chosen, and which is 0.26 eV lower in that method. r²SCAN+rVV10's values for the flat cluster of 5 are from another structure, which another search had chosen, and which is 0.15 eV lower in that method.", "definitions": "A cluster is heaped if an atom sits on top of others, or stands over 1.2 Å above one and clearly further from the slab, so an upright one counts. Any other is called flat, and can be tilted, puckered or even three-dimensional. Either may be a saddle. One under which a bond of the slab has parted counts apart, as reacted. Reactions, alloying and defects weren't searched for. But for their difference, the energies are of the lower of flat and heaped, and a positive binding is a gain.", "known_errors": "This method missed our own marks against measurements. In r²SCAN+rVV10, dimers' binding on metals had a median error of 47% (0.09 eV; always guessing the measured median gives 34%), too strong in 6 of 14, with the right sign in 10 of 11 changes over 0.1 eV. Lone atoms' binding, nearly all on metals, had a median error of 26% (0.53 eV; always guessing the measured median gives 15%), too strong in 21 of 26, with the right sign in 48 of 62 changes over 0.1 eV. Whether the flat cluster of six is the lower gave the observed wetting in 50 of 59 pairs, and wrongly said 'wets' in 9 and 'does not wet' in 0, while guessing that metals alone are wetted gets 50. No nitride, silica or passivated face was among these. A search of twice the effort from another seed, on 25 random pairs of this sort, ended over 0.1 eV lower for 8 of 129 structures and as much higher for 1 (by at most 1.2 eV, or 11% of that one's binding against free atoms). It found 6 forms that the first hadn't, and missed 3. With a denser mesh (and a metal one layer thicker) or a wider sheet, the binding per atom of 12 clusters of four against free atoms moved by at most 0.09 eV (2%). Heaped less flat moved by at most 0.11 eV (10% of its mean size), but for one case whose new search missed the lowest heap, by 2.0 eV.", "doubts": ["Some of these results are doubtful; see the notes after them."], "note": "Its flat form's atoms differ in height by 1.0 Å, so that form isn't a level layer.", "energies_eV": {"heaped less flat, for the whole cluster (positive if flat is lower)": {"PBEsol": -1.77, "r²SCAN+rVV10": 1.52, "RPBE": -1.75}, "binding per atom, against lone adatoms": {"PBEsol": -0.16, "r²SCAN+rVV10": -0.37, "RPBE": -0.15}, "binding of the last atom, against a lone adatom": {"PBEsol": -0.52, "r²SCAN+rVV10": -0.74, "RPBE": -0.17}, "binding per atom, against free atoms": {"PBEsol": 2.83, "r²SCAN+rVV10": 2.26, "RPBE": 1.61}, "binding against two clusters, of 3 and 2 atoms": {"PBEsol": -1.06, "r²SCAN+rVV10": 0.14}}, "agreement_on_the_sign": {"heaped less flat, for the whole cluster (positive if flat is lower)": "the methods disagree", "binding per atom, against lone adatoms": "all 3 methods agree"}, "reacted_over_the_lowest_intact_in_PBEsol_eV": -4.81, "structures_in_PBEsol": {"surface_cell_ang": [[10.15, 0.0], [-5.07, 8.79]], "flat": {"shape": "planar", "raised_atoms": 0, "distances_between_neighbours_ang": [2.29, 2.3, 2.39, 2.45, 3.16], "each_atom's_nearest_in_the_slab_ang": ["N 1.93, N 1.94, N 2.12", "N 1.90, N 1.91, N 2.09", "N 2.05, N 2.05, N 2.07, H 2.19, H 2.20, H 2.21", "N 1.92, N 1.95, N 2.15", "H 2.06, N 2.14, H 2.14, N 2.16, H 2.23, N 2.34"], "heights_over_the_clean_slab's_highest_atom_but_H_ang": [0.92, 0.6, 1.26, 0.91, 1.62], "largest_move_of_a_slab_atom_but_H_ang": 0.72, "bader_charge_e": 2.85, "atoms'_Hirshfeld_moments_muB": [2.7, 0.1, -4.5, -2.3, 4.5], "moment_of_the_cell_muB": 0.2, "work_function_eV": 3.61, "binding_within_the_cluster_lifted_off_and_frozen_eV": 4.97, "binding_of_that_frozen_cluster_to_the_slab_eV": 7.42, "distance_to_its_periodic_image_ang": 4.6, "atoms_from_its_middle_ang": ["Mn -0.43 -1.04 -0.15", "Mn 1.49 0.19 -0.46", "Mn -0.58 -4.17 0.19", "Mn -0.45 1.36 -0.15", "Mn -0.03 3.66 0.56"], "nearest_slab_atoms_ang": ["N 1.33 -1.71 -0.56", "N 1.32 2.09 -0.53", "N -1.89 0.17 -0.60", "N -1.53 -2.70 -0.87", "N -1.38 -5.65 -0.97", "H 1.54 4.86 -0.05", "N 1.12 -4.26 -0.98", "N 3.52 0.20 -0.94", "N -1.50 3.09 -0.87", "H 1.83 2.66 0.19", "N 1.09 4.68 -0.98", "H -2.10 -2.60 0.01", "H 1.61 -4.19 -0.06", "H -1.46 -6.18 -0.08", "H -2.13 3.22 -0.05", "Ta 0.31 0.20 -2.42", "H 3.94 0.18 0.00", "H 1.74 -2.30 0.18", "H -2.68 0.18 0.06", "Ta 2.79 -1.32 -2.24", "Ta 2.79 1.70 -2.26", "Ta 0.30 -2.74 -2.21", "H -1.35 6.05 -0.03", "Ta -2.31 1.63 -2.25", "Ta 0.30 3.14 -2.21", "Ta -2.32 -1.25 -2.26", "Ta -2.28 -4.18 -2.28", "Ta 0.27 -5.68 -2.29", "N -1.41 6.01 -1.06", "H 1.03 -7.07 -0.03"]}, "heaped": {"shape": "three-dimensional", "raised_atoms": 2, "distances_between_neighbours_ang": [2.22, 2.23, 2.33, 2.34, 2.36, 2.36, 2.36, 2.37, 3.23, 3.23], "each_atom's_nearest_in_the_slab_ang": ["N 1.92, N 1.95, N 2.09", "N 1.92, N 1.94, N 2.09", "N 1.93, N 1.93, N 2.07", "N 2.27, H 2.40", "N 2.31, H 2.42"], "heights_over_the_clean_slab's_highest_atom_but_H_ang": [0.79, 0.79, 0.74, 2.63, 2.65], "largest_move_of_a_slab_atom_but_H_ang": 0.75, "bader_charge_e": 1.78, "atoms'_Hirshfeld_moments_muB": [1.5, -1.5, 0.0, -3.7, 3.7], "moment_of_the_cell_muB": 0.0, "work_function_eV": 3.16, "binding_within_the_cluster_lifted_off_and_frozen_eV": 7.56, "binding_of_that_frozen_cluster_to_the_slab_eV": 6.61, "distance_to_its_periodic_image_ang": 7.7, "atoms_from_its_middle_ang": ["Mn -0.91 1.17 -0.73", "Mn -0.91 -1.17 -0.73", "Mn 1.14 -0.01 -0.78", "Mn 0.34 1.17 1.11", "Mn 0.33 -1.16 1.13"], "nearest_slab_atoms_ang": ["N -2.39 0.00 -1.06", "N 0.88 -1.90 -0.98", "N 0.88 1.90 -0.98", "N 3.11 0.00 -1.40", "N -1.90 2.88 -1.39", "N -1.90 -2.88 -1.39", "H 3.51 0.00 -0.45", "H 1.32 2.68 -0.47", "H -2.10 3.24 -0.46", "H -2.11 -3.25 -0.46", "H 1.32 -2.68 -0.46", "Ta -0.23 0.00 -2.89", "H -3.19 -0.01 -0.40", "Ta 2.31 -1.50 -2.70", "Ta 2.31 1.50 -2.70", "Ta -0.21 2.94 -2.70", "Ta -0.21 -2.95 -2.70", "Ta -2.80 1.45 -2.71", "Ta -2.80 -1.46 -2.71"]}, "reacted": {"shape": "planar", "distances_between_neighbours_ang": [2.63, 2.65, 2.68, 2.69, 2.72, 2.73, 2.74], "each_atom's_nearest_in_the_slab_ang": ["H 1.60, H 1.62, H 1.75, H 1.79, N 1.95, N 2.02, N 2.03", "H 1.83, N 1.88, N 1.89, N 2.06", "H 1.86, N 1.90, H 1.94, N 1.95, N 2.08", "N 1.86, N 1.89, H 1.94, N 2.03", "H 1.74, H 1.81, N 1.92, N 1.94, N 2.03"], "heights_over_the_clean_slab's_highest_atom_but_H_ang": [1.19, 1.02, 1.11, 1.0, 1.1], "slab_bonds_parted": {"H–N": 5}, "largest_move_of_a_slab_atom_but_H_ang": 0.18, "bader_charge_e": 5.15, "atoms'_Hirshfeld_moments_muB": [0.9, 3.2, -3.1, -3.2, 2.7], "moment_of_the_cell_muB": 0.5, "work_function_eV": 3.4, "distance_to_its_periodic_image_ang": 5.5, "atoms_from_its_middle_ang": ["Mn -0.96 0.03 0.11", "Mn -0.89 -2.71 -0.06", "Mn 1.38 -1.38 0.03", "Mn -0.90 2.71 -0.08", "Mn 1.37 1.34 0.01"], "nearest_slab_atoms_ang": ["H -1.69 0.30 1.51", "H -2.30 -0.17 1.00", "H 1.98 0.07 1.03", "H -0.14 1.29 1.00", "H -0.29 -1.36 1.02", "N -1.81 1.38 -1.02", "N -1.80 -1.40 -1.06", "N 0.75 2.89 -0.99", "N 0.74 -2.92 -0.99", "N 0.65 -0.03 -1.11", "N -1.81 4.32 -0.92", "N 3.16 1.44 -0.95", "N -1.81 -4.34 -0.92", "N 3.20 -1.48 -0.97", "H 3.74 -1.39 -0.09", "H 3.77 1.36 -0.12", "H -2.13 4.80 -0.06", "H -2.13 -4.80 -0.06", "Ta -0.14 1.45 -2.37", "Ta -0.14 -1.50 -2.39", "Ta -2.69 2.90 -2.27", "Ta -2.69 -2.93 -2.28", "Ta -0.11 4.39 -2.27", "Ta 2.41 -0.02 -2.32", "Ta -0.12 -4.42 -2.27", "Ta -2.69 -0.02 -2.30", "Ta 2.42 2.94 -2.28", "Ta 2.41 -2.98 -2.28", "H -4.23 -0.02 -0.06"]}}, "lone_adatom": {"binding_against_the_free_atom_eV": {"PBEsol": 2.99, "r²SCAN+rVV10": 2.63, "RPBE": 1.76}, "in_PBEsol": {"each_atom's_nearest_in_the_slab_ang": ["N 1.93, N 1.93, N 1.93"], "heights_over_the_clean_slab's_highest_atom_but_H_ang": [0.97], "largest_move_of_a_slab_atom_but_H_ang": 0.12, "bader_charge_e": 0.92, "atoms'_Hirshfeld_moments_muB": [3.8], "moment_of_the_cell_muB": 4.2, "work_function_eV": 2.57}}, "free_atom's_unpaired_electrons": {"PBEsol": 5.0, "r²SCAN+rVV10": 5.0, "RPBE": 5.0}, "clean_slab_in_PBEsol": {"work_function_eV": 2.85}, "other_runs": "Those of the lone adatom, the clean slab and the other references are in this pair's record of two atoms, and each smaller cluster's in its own.", "notes_on_the_results": {"doubts": ["With 1, 2, 3, 4 and 5 Mn a reacted structure lies lower in PBEsol, so the intact ones that the energies use are only metastable.", "The program questioned the state or energy of the lone adatom in r²SCAN+rVV10 (lower_energy_magnetic_state), the flat cluster of 4 in r²SCAN+rVV10 (unconfirmed_state), the heaped cluster in r²SCAN+rVV10 (lower_energy_magnetic_state) and the clean slab in r²SCAN+rVV10 (lower_energy_magnetic_state).", "The clean slab is magnetic in r²SCAN+rVV10, which may be an artefact, and the energies there include whatever of that magnetism the metal quenches."]}, "run_times": ["relaxations with a learned potential, and not DFT, 5 runs (113 atoms): 1 to 36 s each on one shared H100.", "search for a cluster's structures on the learned potential PET-MAD-S v1.6.0 (113 atoms): 1,258 s on 8 vCPUs (AMD EPYC).", "search for a cluster's structures on the learned potential PET-OMat-S v1.0.0 (113 atoms): 502 s on 8 vCPUs (Intel Xeon).", "PBEsol points of a first look at a cluster, in the DFT code, 9 runs (113 atoms): 17 to 24 s each on one H100.", "PBEsol points of a first look at a cluster (first steps chosen on PET-MAD-S v1.6.0, corrected to them), in the DFT code, 6 runs (113 atoms): 29 to 52 s each on one H100.", "PBEsol points of a first look at a cluster (first steps chosen on PET-OMat-S v1.0.0, corrected to them), in the DFT code, 10 runs (113 atoms): 23 to 35 s each on one H100.", "PBEsol points that relax a cluster, in the DFT code, 3 runs (113 atoms): 25 to 74 s each on one H100.", "PBEsol points that relax a cluster (first steps chosen on PET-OMat-S v1.0.0, corrected to them), in the DFT code, 6 runs (113 atoms): 26 to 103 s each on one H100.", "PBEsol points that relax a cluster (first steps chosen on PET-MAD-S v1.6.0, corrected to them), in the DFT code, 3 runs (113 atoms): 28 to 57 s each on one H100.", "PBEsol points that relax a cluster, with the search for lower states, in the DFT code (113 atoms): 53 s on one H100.", "PBEsol points that relax a cluster, with the search for lower states (first steps chosen on PET-OMat-S v1.0.0, corrected to them), in the DFT code, 3 runs (113 atoms): 70 to 102 s each on one H100.", "PBEsol points that relax a cluster, with the search for lower states (first steps chosen on PET-MAD-S v1.6.0, corrected to them), in the DFT code, 2 runs (113 atoms): 89 to 122 s each on one H100.", "search for a cluster's structures at the lone adatom's depth, on the learned potential PET-MAD-S v1.6.0, 3 runs (113 atoms): 170 to 235 s each on 16 vCPUs (AMD EPYC, Intel Xeon).", "search for a cluster's structures at the lone adatom's depth, on the learned potential PET-OMat-S v1.0.0, 3 runs (113 atoms): 110 to 150 s each on 16 vCPUs (AMD EPYC, Intel Xeon).", "r²SCAN+rVV10 points that relax a cluster, with the search for lower states (first steps chosen on PET-OMat-S v1.0.0, corrected to them), in the DFT code, 2 runs (113 atoms): 174 to 298 s each on one H100.", "RPBE points that relax a cluster, with the search for lower states (first steps chosen on PET-OMat-S v1.0.0, corrected to them), in the DFT code, 2 runs (113 atoms): 81 to 103 s each on one H100.", "PBEsol single points of a cluster lifted off its slab, with the search for lower states, in the DFT code, 2 runs (5 atoms): 11 to 17 s each on one H100."]}